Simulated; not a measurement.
{"formula": "CuMnCrSe4", "space_group": "Imma", "property": "plasma frequency and Fermi velocity", "method": {"name": "r²SCAN", "program": "The DFT code and BoltzTraP2 26.3.1", "known_error": "In our tests on 28 metals, its plasma frequencies missed the measured ones by 13% in the median and were mostly too high, most of all in the magnets Fe and FeSn, at 1.7 and 2.6 times the measured."}, "notes": ["BoltzTraP2 interpolated the bands from 125 irreducible k-points. The sums over the Fermi surface are at 300 K, without spin–orbit coupling. The plasma frequency is Drude's, unscreened. All electrons are taken to have one mean free path λ, which isn't calculated. Correlations that make electrons heavier are left out.", "These are the figures of the magnetic order that is given, and can change much with that order.", "The remaining notes are on the crystal's structure and ground state.", "Without a U, r²SCAN can turn an insulating sulfide or selenide with moments into a metal, as r²SCAN did GaV₄S₈ in our tests, though most such metals had no gap in HSE06 either.", "r²SCAN can give a metal moments that are too large, or that the real one lacks, and can choose the wrong order."], "values": {"plasma_frequency_eV": 2.03, "rms_fermi_velocity_1e5_m_per_s": 3.27, "resistivity_times_mean_free_path_1e-16_ohm_m2": 40.9, "lowest_plasma_frequency_eV": 1.75, "highest_plasma_frequency_eV": 2.46, "resistivity_times_mean_free_path_along_best_axis_1e-16_ohm_m2": 29.2, "resistivity_times_mean_free_path_along_worst_axis_1e-16_ohm_m2": 51.6, "spin_polarisation_of_current_percent": 84}, "structure": {"cell": {"a": 7.415, "b": 7.343, "c": 10.34}, "sites": [["Cu", "4e", 0, 0.25, 0.6215], ["Mn", "4c", 0.25, 0.25, 0.25], ["Cr", "4a", 0, 0, 0], ["Se", "8h", 0, 0.0137, 0.2442], ["Se", "8i", 0.2331, 0.25, 0.0073]], "relaxed_in": "r²SCAN", "starting_structure": "a guess, made by putting other elements into another crystal's structure, and relaxing or resizing it with learned potentials"}, "ground_state": {"method": "r²SCAN", "program": "dft", "energy_above_hull_meV_per_atom": 0, "magnetic_order": "ferromagnetic"}, "notes_on_the_results": {"notes": ["The plasma frequency is 2.46 eV along b, 1.80 along a and 1.75 along c, with a root mean square of 2.03.", "The resistivity times λ is 29.2 × 10⁻¹⁶ Ω m² along b, 50.5 along a and 51.6 along c, with a harmonic mean of 40.9.", "The mean plasma frequency is 1.95 eV for the majority spin and 0.58 eV for the minority spin, which add in squares. In these sums the two spins have 0.26 and 0.03 states per eV and atom, with root-mean-square velocities of 3.32 and 2.79 × 10⁵ m/s. With one relaxation time, the current's spin polarisation is 84%, in favour of the majority spin."]}, "run_times": {"this_property": ["r²SCAN single point with band energies, 3 runs (14 atoms, 300 k-points, spin-polarised): from 39 s (bands at 58 k-points) to 83 s (bands at 320 k-points) on 16 vCPUs (AMD EPYC), summing to 2.9 min.", "BoltzTraP2, band interpolation and Boltzmann transport, 2 runs (14 atoms, 9 bands): 3 s (58 irreducible k-points) and 4 s (125 irreducible k-points) on 4 vCPUs (AMD EPYC).", "Together these used 46 vCPU-minutes."]}}